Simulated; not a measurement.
{"formula": "Fr2SnAt2Cl2", "space_group": "I4/mmm", "property": "Bader charges", "method": {"name": "r²SCAN+rVV10, with Bader's analysis of the density", "program": "our DFT code", "known_error": "In our tests on over 100 crystals, our DFT code's and VASP's mean charges of an element differed by 0.01 e in the median, and by about 0.3 e at most, in perchlorates, where our DFT code's match a calculation with all the electrons."}, "notes": ["A Bader charge is not an oxidation state: in a salt it's usually smaller, and in an alloy it also counts how the atoms share the space.", "Our own script averages the atoms' charges, and gives any maximum of the density on a bond between two like atoms of a non-metal or metalloid to those atoms.", "The values leave out spin–orbit coupling.", "The remaining notes are on the crystal's structure and ground state.", "Nearly all the compounds of At and Fr from which the hull is built are copies of like elements' compounds, so a missing competing phase is likelier than usual.", "Spin–orbit coupling, left out unless a result names it, is strong in At. In our r²SCAN tests it raised four astatides' formation energies by 0.2 eV per At atom, lowered KAtF₄'s by as much, and narrowed the astatides' gaps by up to 0.9 eV.", "The gap in r²SCAN+rVV10 is typically 20 to 30% too narrow, by our tests.", "With spin–orbit coupling a gap in r²SCAN+rVV10 is usually too narrow, so it needn't be nearer the real one than the gap without."], "structure": {"cell": {"a": 5.63, "c": 19.291}, "sites": [["Fr", "4e", 0, 0, 0.3742], ["Sn", "2a", 0, 0, 0], ["At", "4e", 0, 0, 0.1682], ["Cl", "4c", 0, 0.5, 0]], "relaxed_in": "r²SCAN+rVV10", "starting_structure": "a guess, made by putting other elements into another crystal's structure, with its cell estimated from like compounds, by learned potentials and a fit to DFT's volumes"}, "values": {"mean_charges_e": {"Fr": 0.83, "Sn": 1.15, "At": -0.65, "Cl": -0.76}, "mean_basin_volumes_Å3": {"Fr": 44.2, "Sn": 23.1, "At": 63.0, "Cl": 32.1}}, "ground_state": {"method": "r²SCAN+rVV10", "program": "our DFT code", "energy_above_hull_meV_per_atom": 0, "magnetic_order": "none"}, "run_times": {"this_property": ["Our DFT code, r²SCAN+rVV10 single point with Bader charges (7 atoms, 147 k-points): 47 s on 4 vCPUs (Intel Xeon)."]}}